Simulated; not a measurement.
{"material": "amorphous Si₉₄Y₆ oxynitride with 9% N", "family": "silicate, aluminate and oxynitride glasses", "design": {"Al": 0, "Mg": 0, "Sr": 0, "La": 0, "Y": 6, "Sc": 0, "Ta": 0, "Ti": 0, "nitrogen": 9}, "nominal_atomic_percent": {"Si": 32.58, "Y": 2.08, "O": 59.46, "N": 5.88}, "method": "One small cell of this glass, which a learned potential quenched from the melt. r²SCAN in the DFT code relaxed the atoms without spin, in a cell whose volume the potential had set, and HSE06 was run on the result. A gap lies between a cell's highest filled and lowest empty levels at Γ, so tail and defect states count. The formation energy is from the elements' crystals and O₂ and N₂ molecules, with no correction. The quench is many orders of magnitude faster than any real melt's, and the glass has no hydrogen or pores, so a deposited film may be denser or lighter. This composition may crystallise, unmix or lose nitrogen when it is really melted.", "check_against_measurements": "None of these values has been checked against measurements.", "atoms_in_the_cell": {"N": 5, "O": 48, "Si": 27, "Y": 1}, "shows_crystalline_order": false, "formation_energy_ev_per_atom": -2.711, "r2scan_gap_ev": 4.197, "hse06_gap_ev": 5.136, "relaxation": {"converged": true, "steps": 7, "energy_change_ev": -0.088, "largest_force_left_ev_per_angstrom": 0.042}, "structure_from_the_learned_potential": {"cubic_cell_side_angstrom": 10.511, "positions_angstrom": {"N": [[0.474, 0.274, 9.05], [9.385, 2.416, 10.342], [7.63, 6.272, 4.973], [3.417, 6.753, 1.761], [3.124, 6.971, 9.577]], "O": [[3.138, 10.251, 9.73], [0.702, 7.916, 9.327], [9.272, 8.996, 7.978], [2.659, 9.604, 4.837], [2.448, 9.317, 2.256], [4.468, 2.805, 4.717], [0.401, 10.358, 3.674], [7.246, 5.648, 2.302], [5.322, 5.044, 3.809], [2.428, 1.327, 7.641], [9.04, 10.067, 5.489], [10.462, 2.989, 8.066], [0.766, 4.563, 6.166], [6.734, 6.948, 7.46], [0.54, 4.639, 0.346], [2.966, 3.977, 7.471], [6.432, 2.793, 9.971], [4.804, 1.991, 7.125], [3.107, 5.137, 5.151], [6.956, 9.626, 6.99], [10.331, 7.451, 1.805], [8.704, 0.998, 7.866], [8.69, 1.296, 3.596], [3.912, 2.578, 9.437], [9.144, 3.094, 5.92], [9.901, 3.31, 2.363], [9.452, 9.383, 0.207], [5.279, 8.781, 8.769], [9.006, 5.345, 7.311], [4.952, 0.226, 5.057], [7.647, 3.715, 4.0], [7.873, 7.528, 0.764], [6.819, 1.837, 5.576], [4.662, 8.603, 3.528], [2.607, 1.228, 3.189], [6.818, 4.31, 6.56], [1.535, 2.363, 1.112], [7.474, 2.732, 1.688], [3.024, 3.829, 2.854], [8.68, 9.297, 2.787], [4.638, 8.668, 0.755], [4.311, 2.162, 1.356], [7.952, 4.831, 0.007], [4.784, 8.377, 6.196], [2.232, 9.095, 7.72], [5.517, 0.466, 10.272], [2.042, 6.535, 7.195], [5.685, 6.19, 0.148]], "Si": [[2.246, 5.079, 6.514], [9.971, 4.06, 6.941], [7.584, 3.226, 5.64], [9.086, 8.386, 1.469], [3.969, 4.235, 4.119], [5.065, 2.032, 10.422], [8.502, 10.091, 7.034], [3.497, 2.53, 7.896], [3.736, 8.318, 2.233], [1.985, 10.285, 3.505], [2.857, 2.395, 2.082], [5.971, 8.388, 7.332], [8.508, 2.712, 2.897], [4.233, 6.882, 0.278], [6.909, 5.383, 3.828], [5.206, 1.698, 5.605], [0.13, 3.192, 0.865], [9.309, 10.327, 3.896], [7.841, 3.197, 0.156], [7.575, 5.84, 6.563], [2.126, 7.604, 8.413], [4.646, 9.685, 9.927], [7.197, 6.068, 0.764], [4.266, 9.296, 4.965], [9.889, 1.655, 8.832], [10.194, 9.256, 9.292], [2.072, 0.014, 8.509]], "Y": [[1.342, 6.516, 0.719]]}}, "structure_relaxed_by_dft": {"cubic_cell_side_angstrom": 10.511, "positions_angstrom": {"N": [[0.463, 0.269, 9.036], [9.376, 2.423, 10.341], [7.604, 6.322, 4.985], [3.443, 6.718, 1.756], [3.1, 6.986, 9.597]], "O": [[3.146, 10.279, 9.738], [0.697, 7.914, 9.313], [9.283, 8.989, 7.938], [2.684, 9.587, 4.84], [2.435, 9.236, 2.278], [4.461, 2.804, 4.748], [0.404, 10.321, 3.676], [7.228, 5.658, 2.31], [5.312, 5.043, 3.815], [2.426, 1.335, 7.658], [9.024, 10.1, 5.474], [10.474, 2.993, 8.078], [0.763, 4.564, 6.168], [6.741, 6.95, 7.492], [0.577, 4.63, 0.325], [2.98, 3.97, 7.454], [6.423, 2.806, 9.981], [4.816, 1.949, 7.141], [3.1, 5.137, 5.145], [6.967, 9.619, 6.991], [10.302, 7.481, 1.8], [8.701, 0.994, 7.878], [8.734, 1.32, 3.569], [3.91, 2.59, 9.443], [9.144, 3.084, 5.951], [9.896, 3.358, 2.342], [9.43, 9.379, 0.173], [5.271, 8.799, 8.756], [8.998, 5.343, 7.305], [4.975, 0.219, 5.048], [7.67, 3.732, 4.014], [7.838, 7.549, 0.769], [6.831, 1.836, 5.578], [4.682, 8.591, 3.522], [2.616, 1.173, 3.169], [6.815, 4.315, 6.543], [1.525, 2.348, 1.123], [7.46, 2.749, 1.696], [3.012, 3.785, 2.881], [8.66, 9.332, 2.769], [4.633, 8.653, 0.742], [4.294, 2.148, 1.346], [7.951, 4.837, 0.022], [4.805, 8.371, 6.19], [2.253, 9.104, 7.724], [5.532, 0.473, 10.267], [2.046, 6.534, 7.189], [5.688, 6.197, 0.118]], "Si": [[2.248, 5.076, 6.513], [9.97, 4.064, 6.953], [7.591, 3.229, 5.645], [9.066, 8.407, 1.456], [3.97, 4.223, 4.128], [5.062, 2.03, 10.423], [8.507, 10.097, 7.021], [3.511, 2.523, 7.895], [3.748, 8.275, 2.24], [1.989, 10.234, 3.507], [2.848, 2.366, 2.088], [5.979, 8.384, 7.336], [8.512, 2.748, 2.897], [4.238, 6.893, 0.266], [6.89, 5.427, 3.841], [5.22, 1.686, 5.612], [0.136, 3.208, 0.863], [9.308, 10.338, 3.883], [7.831, 3.204, 0.169], [7.564, 5.847, 6.56], [2.132, 7.607, 8.406], [4.645, 9.696, 9.936], [7.183, 6.075, 0.769], [4.288, 9.284, 4.955], [9.884, 1.661, 8.835], [10.182, 9.235, 9.269], [2.072, 0.02, 8.519]], "Y": [[1.331, 6.528, 0.752]]}}, "run_times": ["a learned potential's quench at 7 K/ps in LAMMPS, 4 melts to a run, 4 runs (401 atoms): 2,824 to 4,465 s each on 4 vCPUs (AMD EPYC, Intel Xeon).", "a learned potential's quench of 6 small cells in LAMMPS (81 atoms): 265 s on 4 vCPUs (AMD EPYC).", "r²SCAN relaxation, 6 runs (78 to 81 atoms): 20 to 216 s each on 16 vCPUs (AMD EPYC, Intel Xeon).", "r²SCAN single point, 6 runs (78 to 81 atoms): 8 to 12 s each on 16 vCPUs (Intel Xeon).", "HSE06 single point, 6 runs (78 to 81 atoms): 22 to 42 s each on 16 vCPUs (AMD EPYC, Intel Xeon)."]}